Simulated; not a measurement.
{"material": "Pmn2₁ Cu₂HgSiSe₄(110) on Fm-3m CaO(100)", "family": "junctions of semiconductors and insulators", "design": {"substrate": "CaO", "film": "Cu2HgSiSe4", "fit": 1}, "method": "One abrupt interface between two stoichiometric slabs in vacuum, at 0 K, with the film strained to the substrate. Indices are on the axes of each space group's standard setting. Each crystal was relaxed beforehand in r²SCAN+rVV10 in VASP. The learned potential PET-MAD ranked its faces and endings, and with D3 chose the arrangement, and but for magnetic metals and some other magnets set the film's thinning and inner displacements and each slab's far face, which DFT holds as they are. r²SCAN+rVV10 in our DFT code (PAW, 480 eV, dipole correction) relaxed up to 6 Å on each side of the interface, and the same atoms of each slab alone, for up to three pairs of endings. The values are those of the pair with the highest work of separation less the cost of its two cuts, which is the potential's less what the bare slabs gain in DFT. Band edges are those of the unstrained bulk crystals in HSE06, plus any spin–orbit shift from r²SCAN in VASP, lined up by the atoms' potentials in each slab's middle, and followed to the interface along any field there.", "check_against_measurements": {"summary": "The valence offsets were compared with published measurements on 103 pairs, whatever face was measured, and the conduction offsets on 40, many of them derived from measured gaps. They were 0.91 and 0.93 eV off (root mean square). Half of the valence offsets were within 0.38 eV, but 19 missed by over 1 eV, and the worst by 3.9 eV. Sorted afterwards, those with a face that is said to be made neutral by a partly filled plane, or with a warning of a field, did no better than predicting no change, and those with a gap of over 6 eV were about 1.2 eV off. The work and the dipole are unchecked. About a fifth of the library was added after this comparison: most of its magnets, ordered alloys and semimetals, every crystal of over 24 atoms, and those with Pr, Nd or a noble gas.", "properties": {"valence offset": {"bar": "missed, with a mean error in a change of 0.92 eV, against a bar of 0.35 and 1.76 for predicting no change", "least_change_taken_as_resolved": "0.95 eV"}, "conduction offset": {"bar": "missed, with a mean error in a change of 0.70 eV, against a bar of 0.35 and 1.42 for predicting no change", "least_change_taken_as_resolved": "0.95 eV"}}}, "known_limit": "Our DFT code often warns that a k-mesh, which is shifted off Γ, lacks the crystal's symmetry. For 107 bulk crystals with that warning, the HSE06 gaps were within 0.1 eV of VASP's. Its effect on the slabs is untested.", "warnings": ["Spin–orbit coupling may close or invert Cu₂HgSiSe₄'s gap, which these edges don't allow for, so they may be out by a few tenths of an eV.", "Nothing tests how far the two crystals would react in time, or whether this interface could be grown. Other faces, endings or oxygen contents can give very different values."], "substrate": {"formula": "CaO", "space_group": "Fm-3m", "lattice_lengths_A": [4.793, 4.793, 4.793], "face": "(100)", "cells_in_the_ending": 1, "outer_planes_before_relaxing": "CaO, CaO at 2.4 Å", "on_the_relaxed_bare_face": "each element's outermost atom lies at a depth of 0.0 Å for Ca and 0.0 Å for O", "hse06_gap_eV": 5.31, "r2scan_rvv10_gap_without_spin_orbit_coupling_eV": 4.16, "spin_orbit_coupling_included": false, "bare_ionisation_energy_eV": 5.2, "bare_electron_affinity_eV": -0.12}, "film": {"formula": "Cu2HgSiSe4", "space_group": "Pmn2_1", "lattice_lengths_A": [8.003, 6.772, 6.574], "face": "(110)", "cells_in_the_ending": 1, "outer_planes_before_relaxing": "HgSe, CuSe at 0.4 Å, CuSe at 1.3 Å, SiSe at 1.8 Å", "on_the_relaxed_bare_face": "each element's outermost atom lies at a depth of 0.0 Å for Se, 0.6 Å for Hg, 1.1 Å for Cu and 1.7 Å for Si", "note": "The lattice lengths are the unstrained crystal's, and the bare levels the strained film's.", "hse06_gap_eV": 1.04, "r2scan_rvv10_gap_without_spin_orbit_coupling_eV": 0.31, "spin_orbit_coupling_included": true, "bare_ionisation_energy_eV": 5.32, "bare_electron_affinity_eV": 4.28}, "fit": "1 cell of Cu₂HgSiSe₄(110) on 6 of CaO(100), with [001] along [011], in 68.9 Å² and 176 atoms; the film is strained by +3.1% and −3.0% in the plane and +0.4% along its normal", "values": {"valence_offset_eV": 1.09, "conduction_offset_eV": -3.19, "work_of_separation_J_per_m2": 0.38, "shortest_distance_across_A": 2.34, "interface_dipole_eV": 1.21, "alignment": "straddling (type I), with the lower conduction edge in Cu₂HgSiSe₄ and the higher valence edge in Cu₂HgSiSe₄"}, "standard_errors": {}, "definitions": {"valence_offset_eV": "The film's valence edge less the substrate's.", "conduction_offset_eV": "The film's conduction edge less the substrate's.", "work_of_separation_J_per_m2": "The energy to part the interface into two relaxed slabs, with the film still strained.", "shortest_distance_across_A": "The shortest distance between an atom of the substrate and one of the film.", "interface_dipole_eV": "How far joining raises the film's levels against the substrate's, from where a common vacuum level puts them."}, "search": ["the learned potential PET-MAD, with D3's dispersion, relaxed 32 placings, and has a work of separation of 0.46 J/m² for this one", "CaO ends, before relaxing and in one cell of its face, in CaO, CaO at 2.4 Å", "Cu₂HgSiSe₄ ends, before relaxing and in one cell of its face, in HgSe, CuSe at 0.4 Å, CuSe at 1.3 Å, SiSe at 1.8 Å"], "other_endings": [], "bonding": "shortest distance across 2.34 Å (Hg–O, the film's atom first); contacts within 1.17 times their covalent radii and 0.7 Å of both atoms' shortest: Se–Ca 2.9 per nm² at 3.00–3.16 Å", "structure": {"cell_A": [[6.778, 0.0, 0.0], [0.0, 10.168, 0.0], [0.0, 0.0, 57.6]], "symbols": "Ca O Ca O Ca O Ca O Ca O Ca O Ca O Ca O Ca O Ca O Ca O Ca O Ca O Ca O Ca O Ca O Ca O Ca O Ca O Ca O Ca O Ca O Ca O Ca O Ca O Ca O Ca O Ca O Ca O Ca O Ca O Ca O Ca O Ca O Ca O Ca O Ca O Ca O Ca O Ca O Ca O Ca O Ca O Ca O Ca O Ca O Ca O Ca O Hg Se Cu Se Cu Se Si Se Se Si Se Cu Se Cu Se Hg Hg Se Cu Se Cu Se Si Se Se Si Se Cu Se Cu Se Hg Hg Se Cu Se Cu Se Si Se Se Si Se Cu Se Cu Se Hg Hg Se Cu Se Cu Se Si Se Se Si Se Cu Se Cu Se Hg Hg Se Cu Se Cu Se Si Se Se Si Se Cu Se Cu Se Hg", "substrate_atoms": 96, "positions_from_the_learned_potential_A": [[1.7, 1.69, 6.72], [6.78, 10.16, 6.75], [0.0, 10.17, 9.09], [1.69, 1.69, 9.1], [1.69, 1.69, 11.48], [0.0, -0.0, 11.48], [0.0, -0.0, 13.88], [1.69, 1.69, 13.88], [1.69, 1.69, 16.27], [0.0, -0.0, 16.27], [0.0, -0.0, 18.67], [1.69, 1.69, 18.67], [1.7, 1.68, 21.07], [6.77, 0.01, 21.04], [6.77, 0.01, 23.52], [1.71, 1.7, 23.38], [1.7, 5.08, 6.72], [6.78, 3.39, 6.75], [0.0, 3.39, 9.09], [1.69, 5.08, 9.1], [1.69, 5.08, 11.48], [0.0, 3.39, 11.48], [0.0, 3.39, 13.88], [1.69, 5.08, 13.88], [1.69, 5.08, 16.27], [0.0, 3.39, 16.27], [0.0, 3.39, 18.67], [1.69, 5.08, 18.67], [1.7, 5.08, 21.08], [0.02, 3.4, 21.05], [6.77, 3.33, 23.41], [1.72, 5.06, 23.51], [1.7, 8.47, 6.72], [6.78, 6.78, 6.75], [0.0, 6.78, 9.09], [1.69, 8.47, 9.1], [1.69, 8.47, 11.48], [0.0, 6.78, 11.48], [0.0, 6.78, 13.88], [1.69, 8.47, 13.88], [1.69, 8.47, 16.27], [0.0, 6.78, 16.27], [0.0, 6.78, 18.67], [1.69, 8.47, 18.67], [1.69, 8.49, 21.07], [0.02, 6.77, 21.06], [6.74, 6.81, 23.45], [1.67, 8.49, 23.36], [5.08, 1.69, 6.72], [3.39, 10.16, 6.75], [3.39, 10.17, 9.09], [5.08, 1.69, 9.1], [5.08, 1.69, 11.48], [3.39, 10.17, 11.48], [3.39, -0.0, 13.88], [5.08, 1.69, 13.88], [5.08, 1.69, 16.27], [3.39, 10.17, 16.27], [3.39, -0.0, 18.67], [5.08, 1.69, 18.67], [5.08, 1.68, 21.06], [3.39, 10.17, 21.05], [3.38, 10.16, 23.49], [5.08, 1.68, 23.35], [5.08, 5.08, 6.72], [3.39, 3.39, 6.75], [3.39, 3.39, 9.09], [5.08, 5.08, 9.1], [5.08, 5.08, 11.48], [3.39, 3.39, 11.48], [3.39, 3.39, 13.88], [5.08, 5.08, 13.88], [5.08, 5.08, 16.27], [3.39, 3.39, 16.27], [3.39, 3.39, 18.67], [5.08, 5.08, 18.67], [5.08, 5.09, 21.04], [3.38, 3.39, 21.05], [3.46, 3.35, 23.44], [5.06, 5.13, 23.27], [5.08, 8.47, 6.72], [3.39, 6.78, 6.75], [3.39, 6.78, 9.09], [5.08, 8.47, 9.1], [5.08, 8.47, 11.48], [3.39, 6.78, 11.48], [3.39, 6.78, 13.88], [5.08, 8.47, 13.88], [5.08, 8.47, 16.27], [3.39, 6.78, 16.27], [3.39, 6.78, 18.67], [5.08, 8.47, 18.67], [5.09, 8.49, 21.07], [3.37, 6.78, 21.04], [3.41, 6.82, 23.43], [5.09, 8.49, 23.38], [5.08, 9.16, 50.26], [2.62, 9.54, 50.88], [1.84, 7.61, 49.77], [6.44, 6.94, 50.32], [5.07, 2.74, 48.98], [2.88, 2.83, 49.69], [2.1, 0.79, 49.15], [6.55, 0.88, 49.09], [3.22, 6.19, 48.51], [5.51, 6.39, 48.32], [6.45, 4.34, 47.95], [2.1, 4.13, 47.87], [2.98, 0.09, 47.12], [5.4, 10.1, 47.17], [6.08, 7.84, 46.63], [1.98, 7.78, 46.68], [5.34, 3.58, 45.65], [2.67, 3.55, 45.65], [2.0, 1.29, 45.26], [6.37, 1.11, 45.21], [5.38, 7.04, 44.47], [2.97, 7.0, 44.26], [2.07, 4.93, 43.92], [6.54, 5.05, 43.75], [3.15, 0.34, 43.37], [5.45, 0.46, 43.2], [6.36, 8.55, 42.85], [1.99, 8.51, 42.65], [2.97, 4.27, 41.91], [5.39, 4.1, 41.86], [6.06, 1.84, 41.47], [1.94, 1.8, 41.46], [5.34, 7.82, 40.46], [2.67, 7.79, 40.46], [2.0, 5.53, 40.07], [6.37, 5.35, 40.02], [5.38, 1.12, 39.28], [2.97, 1.07, 39.07], [2.07, 9.17, 38.73], [6.54, 9.29, 38.56], [3.15, 4.59, 38.18], [5.45, 4.7, 38.01], [6.36, 2.63, 37.67], [1.99, 2.59, 37.46], [2.97, 8.51, 36.72], [5.39, 8.34, 36.67], [6.06, 6.08, 36.28], [1.94, 6.04, 36.27], [5.34, 1.9, 35.27], [2.67, 1.87, 35.27], [2.0, 9.77, 34.88], [6.37, 9.59, 34.83], [5.38, 5.36, 34.1], [2.97, 5.32, 33.88], [2.07, 3.25, 33.54], [6.54, 3.37, 33.37], [3.15, 8.83, 32.99], [5.45, 8.94, 32.82], [6.36, 6.87, 32.48], [1.99, 6.83, 32.27], [2.97, 2.59, 31.53], [5.39, 2.42, 31.48], [6.05, 0.18, 31.11], [1.88, 0.17, 31.24], [5.36, 6.12, 30.07], [2.68, 6.04, 30.09], [2.02, 3.7, 29.54], [6.37, 3.63, 29.67], [5.43, 9.81, 28.87], [3.02, 9.66, 28.87], [2.12, 7.59, 28.51], [6.62, 7.76, 28.29], [3.12, 2.99, 27.5], [5.48, 2.93, 27.67], [6.28, 0.92, 27.04], [1.73, 1.11, 27.74], [3.1, 7.17, 26.48], [5.24, 6.44, 26.97], [6.0, 4.44, 26.05], [1.83, 4.9, 25.97]], "relaxed_positions_A": [[1.7, 1.69, 6.72], [6.78, 10.16, 6.75], [0.0, 10.17, 9.09], [1.69, 1.69, 9.1], [1.69, 1.69, 11.48], [0.0, 0.0, 11.48], [0.0, 0.0, 13.88], [1.69, 1.69, 13.88], [1.69, 1.69, 16.27], [0.0, 0.0, 16.27], [0.0, 0.0, 18.67], [1.69, 1.69, 18.67], [1.7, 1.68, 21.06], [6.78, 0.0, 21.06], [6.78, 0.0, 23.48], [1.71, 1.7, 23.38], [1.7, 5.08, 6.72], [6.78, 3.39, 6.75], [0.0, 3.39, 9.09], [1.69, 5.08, 9.1], [1.69, 5.08, 11.48], [0.0, 3.39, 11.48], [0.0, 3.39, 13.88], [1.69, 5.08, 13.88], [1.69, 5.08, 16.27], [0.0, 3.39, 16.27], [0.0, 3.39, 18.67], [1.69, 5.08, 18.67], [1.7, 5.08, 21.05], [0.02, 3.4, 21.06], [6.76, 3.32, 23.4], [1.73, 5.05, 23.57], [1.7, 8.47, 6.72], [6.78, 6.78, 6.75], [0.0, 6.78, 9.09], [1.69, 8.47, 9.1], [1.69, 8.47, 11.48], [0.0, 6.78, 11.48], [0.0, 6.78, 13.88], [1.69, 8.47, 13.88], [1.69, 8.47, 16.27], [0.0, 6.78, 16.27], [0.0, 6.78, 18.67], [1.69, 8.47, 18.67], [1.69, 8.48, 21.06], [0.02, 6.77, 21.08], [6.75, 6.82, 23.43], [1.68, 8.47, 23.36], [5.08, 1.69, 6.72], [3.39, 10.16, 6.75], [3.39, 10.17, 9.09], [5.08, 1.69, 9.1], [5.08, 1.69, 11.48], [3.39, 10.17, 11.48], [3.39, 0.0, 13.88], [5.08, 1.69, 13.88], [5.08, 1.69, 16.27], [3.39, 10.17, 16.27], [3.39, 0.0, 18.67], [5.08, 1.69, 18.67], [5.09, 1.68, 21.04], [3.4, 10.16, 21.07], [3.39, 10.16, 23.46], [5.09, 1.68, 23.35], [5.08, 5.08, 6.72], [3.39, 3.39, 6.75], [3.39, 3.39, 9.09], [5.08, 5.08, 9.1], [5.08, 5.08, 11.48], [3.39, 3.39, 11.48], [3.39, 3.39, 13.88], [5.08, 5.08, 13.88], [5.08, 5.08, 16.27], [3.39, 3.39, 16.27], [3.39, 3.39, 18.67], [5.08, 5.08, 18.67], [5.09, 5.09, 21.04], [3.38, 3.39, 21.07], [3.46, 3.34, 23.42], [5.07, 5.13, 23.3], [5.08, 8.47, 6.72], [3.39, 6.78, 6.75], [3.39, 6.78, 9.09], [5.08, 8.47, 9.1], [5.08, 8.47, 11.48], [3.39, 6.78, 11.48], [3.39, 6.78, 13.88], [5.08, 8.47, 13.88], [5.08, 8.47, 16.27], [3.39, 6.78, 16.27], [3.39, 6.78, 18.67], [5.08, 8.47, 18.67], [5.09, 8.49, 21.05], [3.37, 6.77, 21.06], [3.43, 6.82, 23.41], [5.09, 8.48, 23.38], [5.03, 9.19, 50.32], [2.57, 9.57, 50.94], [1.8, 7.64, 49.83], [6.4, 6.97, 50.38], [5.03, 2.77, 49.04], [2.83, 2.86, 49.75], [2.06, 0.82, 49.21], [6.5, 0.91, 49.14], [3.17, 6.22, 48.57], [5.47, 6.42, 48.37], [6.4, 4.37, 48.01], [2.05, 4.16, 47.93], [2.93, 0.12, 47.18], [5.36, 10.13, 47.23], [6.04, 7.87, 46.68], [1.94, 7.81, 46.74], [5.3, 3.61, 45.71], [2.63, 3.58, 45.71], [1.95, 1.32, 45.32], [6.32, 1.14, 45.26], [5.34, 7.07, 44.53], [2.93, 7.03, 44.31], [2.02, 4.96, 43.97], [6.49, 5.08, 43.8], [3.1, 0.37, 43.43], [5.41, 0.48, 43.26], [6.32, 8.58, 42.91], [1.95, 8.54, 42.7], [2.93, 4.3, 41.97], [5.34, 4.13, 41.92], [6.01, 1.87, 41.53], [1.9, 1.83, 41.52], [5.3, 7.85, 40.52], [2.63, 7.82, 40.52], [1.95, 5.56, 40.13], [6.32, 5.38, 40.08], [5.34, 1.15, 39.34], [2.93, 1.1, 39.13], [2.02, 9.2, 38.78], [6.49, 9.32, 38.62], [3.1, 4.62, 38.24], [5.41, 4.73, 38.07], [6.32, 2.66, 37.72], [1.95, 2.62, 37.52], [2.93, 8.54, 36.78], [5.34, 8.37, 36.73], [6.01, 6.11, 36.34], [1.9, 6.07, 36.33], [5.3, 1.93, 35.33], [2.63, 1.9, 35.33], [1.95, 9.8, 34.94], [6.32, 9.62, 34.89], [5.34, 5.39, 34.15], [2.93, 5.35, 33.94], [2.02, 3.28, 33.6], [6.49, 3.4, 33.43], [3.1, 8.86, 33.05], [5.41, 8.97, 32.88], [6.32, 6.9, 32.54], [1.95, 6.86, 32.33], [2.93, 2.62, 31.59], [5.34, 2.45, 31.54], [6.01, 0.21, 31.18], [1.85, 0.18, 31.25], [5.32, 6.15, 30.12], [2.65, 6.07, 30.16], [1.97, 3.75, 29.61], [6.32, 3.67, 29.74], [5.37, 9.79, 28.95], [2.97, 9.68, 28.9], [2.09, 7.59, 28.54], [6.58, 7.78, 28.32], [3.07, 3.06, 27.58], [5.43, 2.97, 27.73], [6.23, 0.95, 27.16], [1.68, 1.19, 27.85], [3.08, 7.14, 26.53], [5.23, 6.39, 27.05], [5.96, 4.42, 26.07], [1.79, 4.91, 25.91]], "largest_force_eV_per_A": 0.047}, "run_times": ["structure search with the learned potential PET-MAD and D3 (176 atoms): 221 s on 16 vCPUs (AMD EPYC).", "r²SCAN+rVV10 potentials and edges of a bulk crystal in our DFT code, 2 runs (2 to 16 atoms): 4 to 11 s each on 16 vCPUs (AMD EPYC).", "HSE06 band edges of a bulk crystal in our DFT code, 2 runs (2 to 16 atoms): 9 to 12 s each on 16 vCPUs (AMD EPYC).", "r²SCAN+rVV10 relaxation of a slab in our DFT code, 3 runs (80 to 176 atoms): 93 to 3,066 s each on 16 vCPUs (AMD EPYC, Intel Xeon).", "r²SCAN+rVV10 single point of a slab in our DFT code, 3 runs (80 to 176 atoms): 32 to 492 s each on 16 vCPUs (AMD EPYC, Intel Xeon)."]}